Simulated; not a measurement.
{"formula": "Ca8Ru3N8", "space_group": "C2/m", "property": "orbital make-up of the electronic states", "method": {"name": "r²SCAN, with Löwdin's projections of the states", "program": "our DFT code", "known_error": "In our tests on 61 crystals, our DFT code and VASP agreed within 0.05 eV on a centre and 1 point on a share nine times in ten, but another choice of orbitals often changes a share by 10 to 60% of itself, and typically moves a centre by 0.1 eV, or by 0.3 for an early metal's d and 0.7 for a metal's p."}, "notes": ["Our DFT code projects the states on free atoms' orbitals, made orthogonal by Löwdin's method, and our own script averages over energy, so counts and shares are approximate.", "A shell's centre is the mean energy of the middle 80% of its filled states, over all its element's atoms, and its marks are the means around their 10% and 90% points. Its count includes its share of the bonds, so a formally empty shell has one too.", "What a shell has below the lowest energy that is counted, as in the 2s bands of N, O and F, is left out, so its count can be short.", "Energies are from the valence-band top, and states are counted down to −12 eV. A shell may have gaps between its marks, so its centre is a mean and needn't be a level. Weight in a distant band can pull a mark far out, and the centre too.", "The shares of the highest filled and the lowest empty state are means over any states that are degenerate with them. Those within 0.3 eV can differ, since a flatter band nearby can outweigh that state.", "The rest of the states lies in shells that aren't named, such as most elements' outer s, or in no orbital, as between the atoms. Most metals' empty p shells aren't projected on, so their neighbours' counts and shares take in part of that weight.", "The empty d shell of Ca is projected on for the shares, and not for the counts.", "The d shell of Ca is wide enough to take in part of the neighbours' states, so its weight in the filled states can be too high.", "The remaining notes are on the crystal's structure and ground state.", "r²SCAN can choose the wrong magnetic order, or give one to a crystal that really has none."], "caution": "The crystal's structure or ground state is in some doubt; see the notes after the results.", "values": {"filled_shells": {"Ru 4d": {"electrons_per_atom": 6.7, "centre_eV": -3.63, "lower_mark_eV": -5.8, "upper_mark_eV": -0.9}, "N 2p": {"electrons_per_atom": 4.4, "centre_eV": -3.82, "lower_mark_eV": -5.7, "upper_mark_eV": -1.9}}, "shares_within_0.3_eV_of_the_valence_band_top_percent": {"Ru 4d": 44, "N 2p": 37, "Ca 3d": 16, "the rest": 3}, "shares_within_0.3_eV_of_the_conduction_band_bottom_percent": {"Ru 4d": 40, "N 2p": 28, "Ca 3d": 25, "the rest": 6}, "shares_of_the_highest_filled_state_percent": {"N 2p": 42, "Ru 4d": 40, "Ca 3d": 14, "the rest": 4}, "shares_of_the_lowest_empty_state_percent": {"Ca 3d": 60, "Ru 4d": 15, "N 2p": 12, "the rest": 13}}, "structure": {"cell": {"a": 17.967, "b": 4.964, "c": 7.23, "beta": 104.99}, "sites": [["Ca", "4i", 0.0998, 0, 0.4661], ["Ca", "4i", 0.1643, 0, 0.9732], ["Ca", "4i", 0.3017, 0, 0.6958], ["Ca", "4i", 0.4773, 0, 0.2556], ["Ru", "2a", 0, 0, 0], ["Ru", "4i", 0.3121, 0, 0.287], ["N", "4i", 0.0261, 0, 0.7742], ["N", "4i", 0.2144, 0, 0.3292], ["N", "4i", 0.3288, 0, 0.0494], ["N", "4i", 0.4016, 0, 0.5077]], "relaxed_in": "r²SCAN", "starting_structure": "a guess, made by putting other elements into a known structure and scaling its cell"}, "ground_state": {"method": "r²SCAN", "program": "our DFT code", "energy_above_hull_meV_per_atom": 52, "magnetic_order": "antiferromagnetic"}, "notes_on_the_results": {"notes": ["The remaining notes are on the crystal's structure and ground state.", "Calculated moments can open a gap as narrow as this crystal's in one that is really a metal, as r²SCAN's do in TaSe₂, though a real gap may also be wider.", "The ground state leaves out spin–orbit coupling, which is strong on Ru, and can change or remove the moments, and with them the order and any gap."]}, "run_times": {"this_property": ["Our DFT code, r²SCAN single point with density of states, 2 runs (38 atoms, 80 k-points, 336-point k-mesh for the density of states, spin-polarised): 7.5 to 8.3 min each on 16 vCPUs (AMD EPYC).", "Of these, the runs added for the analysis of the shells (methods run: r²SCAN) used 2.0 vCPU-hours.", "Of these, the runs added for the analysis of the band edges (methods run: r²SCAN) used 2.2 vCPU-hours.", "A calculation may also rest on runs that weren't added for it."]}}